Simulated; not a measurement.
{"material": "P6₃/mmc MoSe₂(0001) on Fm-3m Li₂O(111)", "family": "junctions of semiconductors and insulators", "design": {"substrate": "Li2O", "film": "MoSe2", "fit": 1}, "method": "One abrupt interface between two stoichiometric slabs in vacuum, at 0 K, with the film strained to the substrate. Indices are on the axes of each space group's standard setting. Each crystal was relaxed beforehand in r²SCAN+rVV10 in VASP. The learned potential PET-MAD ranked its faces and endings, and with D3 chose the arrangement, and but for magnetic metals and some other magnets set the film's thinning and inner displacements and each slab's far face, which DFT holds as they are. r²SCAN+rVV10 in our DFT code (PAW, 480 eV, dipole correction) relaxed up to 6 Å on each side of the interface, and the same atoms of each slab alone, for up to three pairs of endings. The values are those of the pair with the highest work of separation less the cost of its two cuts, which is the potential's less what the bare slabs gain in DFT. Band edges are those of the unstrained bulk crystals in HSE06, plus any spin–orbit shift from r²SCAN in VASP, lined up by the atoms' potentials in each slab's middle, and followed to the interface along any field there.", "check_against_measurements": {"summary": "The valence offsets were compared with published measurements on 103 pairs, whatever face was measured, and the conduction offsets on 40, many of them derived from measured gaps. They were 0.91 and 0.93 eV off (root mean square). Half of the valence offsets were within 0.38 eV, but 19 missed by over 1 eV, and the worst by 3.9 eV. Sorted afterwards, those with a face that is said to be made neutral by a partly filled plane, or with a warning of a field, did no better than predicting no change, and those with a gap of over 6 eV were about 1.2 eV off. The work and the dipole are unchecked. About a fifth of the library was added after this comparison: most of its magnets, ordered alloys and semimetals, every crystal of over 24 atoms, and those with Pr, Nd or a noble gas.", "properties": {"valence offset": {"bar": "missed, with a mean error in a change of 0.92 eV, against a bar of 0.35 and 1.76 for predicting no change", "least_change_taken_as_resolved": "0.95 eV"}, "conduction offset": {"bar": "missed, with a mean error in a change of 0.70 eV, against a bar of 0.35 and 1.42 for predicting no change", "least_change_taken_as_resolved": "0.95 eV"}}}, "known_limit": "Our DFT code often warns that a k-mesh, which is shifted off Γ, lacks the crystal's symmetry. For 107 bulk crystals with that warning, the HSE06 gaps were within 0.1 eV of VASP's. Its effect on the slabs is untested.", "warnings": ["Nothing tests how far the two crystals would react in time, or whether this interface could be grown. Other faces, endings or oxygen contents can give very different values."], "substrate": {"formula": "Li2O", "space_group": "Fm-3m", "lattice_lengths_A": [4.565, 4.565, 4.565], "face": "(111)", "cells_in_the_ending": 1, "outer_planes_before_relaxing": "Li, O at 0.7 Å, Li at 1.3 Å, Li at 2.6 Å", "on_the_relaxed_bare_face": "each element's outermost atom lies at a depth of 0.0 Å for Li and 0.6 Å for O", "hse06_gap_eV": 6.67, "r2scan_rvv10_gap_without_spin_orbit_coupling_eV": 5.72, "spin_orbit_coupling_included": false, "bare_ionisation_energy_eV": 4.97, "bare_electron_affinity_eV": -1.69}, "film": {"formula": "MoSe2", "space_group": "P6_3/mmc", "lattice_lengths_A": [3.31, 3.31, 13.126], "face": "(0001)", "cells_in_the_ending": 1, "outer_planes_before_relaxing": "Se, Mo at 1.7 Å", "on_the_relaxed_bare_face": "each element's outermost atom lies at a depth of 0.0 Å for Se and 1.7 Å for Mo", "note": "The lattice lengths are the unstrained crystal's, and the bare levels the strained film's.", "hse06_gap_eV": 1.4, "r2scan_rvv10_gap_without_spin_orbit_coupling_eV": 1.0, "spin_orbit_coupling_included": true, "bare_ionisation_energy_eV": 5.28, "bare_electron_affinity_eV": 3.88}, "fit": "1 cell of MoSe₂(0001) on 1 of Li₂O(111), with [2-1-10] along [10-1], in 9.0 Å² and 33 atoms; the film is strained by −2.5% and −2.5% in the plane and +1.6% along its normal", "values": {"valence_offset_eV": 0.31, "conduction_offset_eV": -4.95, "work_of_separation_J_per_m2": 0.38, "shortest_distance_across_A": 3.13, "interface_dipole_eV": 0.62, "alignment": "straddling (type I), with the lower conduction edge in MoSe₂ and the higher valence edge in MoSe₂"}, "standard_errors": {}, "definitions": {"valence_offset_eV": "The film's valence edge less the substrate's.", "conduction_offset_eV": "The film's conduction edge less the substrate's.", "work_of_separation_J_per_m2": "The energy to part the interface into two relaxed slabs, with the film still strained.", "shortest_distance_across_A": "The shortest distance between an atom of the substrate and one of the film.", "interface_dipole_eV": "How far joining raises the film's levels against the substrate's, from where a common vacuum level puts them."}, "search": ["the learned potential PET-MAD, with D3's dispersion, relaxed 32 placings, and has a work of separation of 0.68 J/m² for this one", "Li₂O ends, before relaxing and in one cell of its face, in Li, O at 0.7 Å, Li at 1.3 Å, Li at 2.6 Å", "MoSe₂ ends, before relaxing and in one cell of its face, in Se, Mo at 1.7 Å"], "other_endings": [], "bonding": "shortest distance across 3.13 Å (Se–Li, the film's atom first); contacts within 1.17 times their covalent radii and 0.7 Å of both atoms' shortest: none", "structure": {"cell_A": [[3.228, 0.0, 0.0], [-1.614, 2.795, 0.0], [0.0, 0.0, 56.0]], "symbols": "Li O Li Li O Li Li O Li Li O Li Li O Li Li O Li Li O Li Se Mo Se Se Mo Se Se Mo Se Se Mo Se", "substrate_atoms": 21, "positions_from_the_learned_potential_A": [[0.0, 1.86, 6.56], [-1.61, 2.79, 7.19], [1.62, 0.93, 7.84], [1.61, 2.79, 9.16], [1.62, 0.93, 9.81], [0.0, 1.86, 10.46], [1.61, 0.93, 11.77], [-0.0, 1.86, 12.42], [-1.61, 2.8, 13.08], [-0.0, 1.86, 14.4], [-1.61, 2.8, 15.06], [1.61, 0.93, 15.72], [-1.61, 2.8, 17.04], [1.61, 0.93, 17.7], [-0.0, 1.86, 18.35], [1.61, 0.93, 19.66], [-0.0, 1.87, 20.3], [3.22, 0.0, 20.97], [-0.0, 1.86, 22.29], [3.23, 0.0, 22.9], [1.61, 0.93, 23.57], [1.59, 0.92, 49.44], [-0.03, 1.85, 47.76], [1.59, 0.92, 46.08], [-0.03, 1.85, 42.79], [1.58, 0.91, 41.1], [-0.03, 1.85, 39.42], [1.58, 0.91, 36.12], [-0.03, 1.85, 34.43], [1.58, 0.91, 32.75], [-0.03, 1.85, 29.47], [1.59, 0.92, 27.79], [-0.03, 1.85, 26.12]], "relaxed_positions_A": [[0.0, 1.86, 6.56], [-1.61, 2.79, 7.19], [1.62, 0.93, 7.84], [1.61, 2.79, 9.16], [1.62, 0.93, 9.81], [0.0, 1.86, 10.46], [1.61, 0.93, 11.77], [0.0, 1.86, 12.42], [-1.61, 2.8, 13.08], [0.0, 1.86, 14.4], [-1.61, 2.8, 15.06], [1.61, 0.93, 15.72], [-1.61, 2.8, 17.04], [1.61, 0.93, 17.7], [0.0, 1.86, 18.35], [1.61, 0.93, 19.67], [-0.0, 1.86, 20.32], [3.23, 0.0, 20.98], [-0.0, 1.86, 22.3], [3.23, 0.0, 22.95], [1.61, 0.93, 23.6], [1.59, 0.92, 49.45], [-0.02, 1.85, 47.76], [1.59, 0.92, 46.09], [-0.03, 1.85, 42.8], [1.59, 0.92, 41.11], [-0.03, 1.85, 39.42], [1.59, 0.92, 36.13], [-0.03, 1.85, 34.44], [1.59, 0.92, 32.75], [-0.02, 1.86, 29.5], [1.59, 0.93, 27.81], [-0.02, 1.86, 26.13]], "largest_force_eV_per_A": 0.046}, "run_times": ["structure search with the learned potential PET-MAD and D3 (33 atoms): 130 s on 16 vCPUs (AMD EPYC).", "r²SCAN+rVV10 potentials and edges of a bulk crystal in our DFT code, 2 runs (3 to 6 atoms): 4 to 5 s each on 16 vCPUs (AMD EPYC).", "HSE06 band edges of a bulk crystal in our DFT code, 2 runs (3 to 6 atoms): 4 to 9 s each on 16 vCPUs (AMD EPYC).", "r²SCAN+rVV10 relaxation of a slab in our DFT code, 3 runs (12 to 33 atoms): 17 to 97 s each on 16 vCPUs (AMD EPYC, Intel Xeon).", "r²SCAN+rVV10 single point of a slab in our DFT code, 3 runs (12 to 33 atoms): 7 to 400 s each on 16 vCPUs (AMD EPYC, Intel Xeon)."]}